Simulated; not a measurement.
{"series": "Adsorption of fluorinating gases on fluorinated rutile SnO₂(110), with 4.7 terminal F and 4.7 bridging F per nm²", "what_changes": "the gas", "about": "These values are gathered from the members' own records, and the series may have further members that aren't given here. A pair of members is compared in the methods that have both. The methods disagree on it if two put it in opposite orders, each by more than any stated margin, and it's otherwise too close to tell if one is within that margin. Signs are counted likewise. A percentage is null where the mean size is within the margin. Agreement between methods doesn't show that they're right.", "quantities": [{"quantity": "adsorption energy, in eV", "methods_and_checks": ["Plane-wave PAW DFT, with one adsorbate in a periodic slab's cell. A learned potential proposed the poses, r²SCAN+rVV10 relaxed the best, and the other functionals took its lowest structure, which they relaxed again on metals and left as it was elsewhere, so another form may be lower in them. Each value is for the lowest structure found in which the adsorbate stays whole, counted from the clean slab and the free adsorbate, and is negative for binding. A member that reacted in every start, or in effect in its lowest structure, is missing. Reactions weren't searched for and no barrier was calculated, so a member with no remark on a lower product may be only metastable too. Members can also differ in their cell, as each one's coverage shows, and unlike surfaces in their slab's thickness and in how fully they're ended."], "members": [{"member": "HF", "note": "0.8 per nm²; hydrogen-bonded; its class is unchecked against measurements", "r²SCAN+rVV10": -0.48, "rev-vdW-DF2": -0.34, "RPBE-D3": -0.25, "HSE06-D3": -0.37, "ωB97M-V": -0.43}, {"member": "F2", "note": "0.8 per nm²; no bond to the surface; its class is unchecked against measurements", "r²SCAN+rVV10": -0.19, "rev-vdW-DF2": -0.11, "RPBE-D3": -0.06, "HSE06-D3": -0.09, "ωB97M-V": -0.15}, {"member": "NF3", "note": "0.8 per nm²; no bond to the surface; its class is unchecked against measurements", "r²SCAN+rVV10": -0.26, "rev-vdW-DF2": -0.16, "RPBE-D3": -0.1, "HSE06-D3": -0.14, "ωB97M-V": -0.22}, {"member": "SF6", "note": "0.8 per nm²; no bond to the surface; its class is unchecked against measurements", "r²SCAN+rVV10": -0.31, "rev-vdW-DF2": -0.19, "RPBE-D3": -0.17, "HSE06-D3": -0.25, "ωB97M-V": -0.3}, {"member": "ClF3", "note": "0.8 per nm²; F bonded to the surface's Sn at 2.15 Å; its class is unchecked against measurements", "r²SCAN+rVV10": -0.53, "rev-vdW-DF2": -0.31, "RPBE-D3": 0.01, "HSE06-D3": -0.3, "ωB97M-V": -0.46}, {"member": "XeF2", "note": "0.8 per nm²; no bond to the surface; its class is unchecked against measurements", "r²SCAN+rVV10": -0.48, "rev-vdW-DF2": -0.33, "RPBE-D3": -0.24, "HSE06-D3": -0.44, "ωB97M-V": -0.51}], "agreement": {"margin": 0.05, "all methods": {"on_each_member's_sign": {"agree": 5, "disagree": 0, "too_close_to_tell": 1}, "on_each_pair's_order": {"agree": 7, "disagree": 3, "too_close_to_tell": 5}}, "rev-vdW-DF2 against r²SCAN+rVV10": {"on_each_member's_sign": {"agree": 6, "disagree": 0}, "on_each_pair's_order": {"agree": 10, "disagree": 0, "too_close_to_tell": 5}, "mean_difference": 0.135, "mean_absolute_difference_as_percent_of_the_mean_size": 36.0, "mean_absolute_difference_in_changes_between_members_as_percent_of_their_mean_size": 34.4}, "RPBE-D3 against r²SCAN+rVV10": {"on_each_member's_sign": {"agree": 5, "disagree": 0, "too_close_to_tell": 1}, "on_each_pair's_order": {"agree": 7, "disagree": 3, "too_close_to_tell": 5}, "mean_difference": 0.24, "mean_absolute_difference_as_percent_of_the_mean_size": 64.0, "mean_absolute_difference_in_changes_between_members_as_percent_of_their_mean_size": 95.7}, "HSE06-D3 against r²SCAN+rVV10": {"on_each_member's_sign": {"agree": 6, "disagree": 0}, "on_each_pair's_order": {"agree": 9, "disagree": 0, "too_close_to_tell": 6}, "mean_difference": 0.11, "mean_absolute_difference_as_percent_of_the_mean_size": 29.3, "mean_absolute_difference_in_changes_between_members_as_percent_of_their_mean_size": 45.1}, "ωB97M-V against r²SCAN+rVV10": {"on_each_member's_sign": {"agree": 6, "disagree": 0}, "on_each_pair's_order": {"agree": 11, "disagree": 0, "too_close_to_tell": 4}, "mean_difference": 0.03, "mean_absolute_difference_as_percent_of_the_mean_size": 10.7, "mean_absolute_difference_in_changes_between_members_as_percent_of_their_mean_size": 24.5}}}]}